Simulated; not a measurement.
{"material": "Pmmn Cu₃Sn(001) on Pca2₁ CoAsS(120)", "family": "metals on semiconductors and insulators", "design": {"substrate": "CoAsS", "film": "Cu3Sn", "fit": 1}, "method": "One abrupt interface between two stoichiometric slabs in vacuum, at 0 K, with the film strained to the substrate. Indices are on the axes of each space group's standard setting. Each crystal was relaxed beforehand in r²SCAN+rVV10 in VASP. The learned potential PET-MAD ranked its faces and endings, and with D3 chose the arrangement, and but for magnetic metals and some other magnets set the film's thinning and inner displacements and each slab's far face, which DFT holds as they are. r²SCAN+rVV10 in our DFT code (PAW, 480 eV, dipole correction) relaxed up to 6 Å on each side of the interface, and the same atoms of each slab alone, for up to three pairs of endings. The values are those of the pair with the highest work of separation less the cost of its two cuts, which is the potential's less what the bare slabs gain in DFT. Band edges are those of the unstrained bulk crystals in HSE06, plus any spin–orbit shift from r²SCAN in VASP, lined up by the atoms' potentials in each slab's middle, and followed to the interface along any field there.", "check_against_measurements": {"summary": "The barriers were compared with published measurements on 249 pairs, whatever face was measured and with a pair's two barriers related by its measured gap, and were 0.45 eV off for electrons and 0.53 for holes (root mean square), with the largest misses on wide gaps. Their differences between two substrates under one metal beat predicting none, though for electrons only narrowly without the gaps of over 5 eV, but those between two metals on one substrate didn't: they were 0.44 eV off against 0.38, though 70% of those measured at 0.2 eV or more had the right sign. The works were compared with those of 62 pairs, mostly from liquid drops on ceramics or glass and then raised by 28% (the median by which the solid metals' calculated surface energies exceed their liquids' measured surface tensions), and were 0.76 J/m² too high on average, most of all on nitrides, SiC and diamond, and their differences were worse than predicting none (1.04 against 0.54 J/m²). The dipole is unchecked. Where two metals' barriers were calculated to differ by 0.65 eV or more, the measured difference was typically a third of that, so a ranking of metals is the calculation's, and may not hold in real contacts. The 25 electron barriers that were calculated at 0.6 eV or less, with 1.5 eV or more for holes, were 0.5 eV too low on average. About a fifth of the library was added after this comparison: most of its magnets, ordered alloys and semimetals, every crystal of over 24 atoms, and those with Pr, Nd or a noble gas. Eleven electron barriers with those metals, seven of them Cr's, were then 0.77 eV off, or 0.43 without Cr on BN, which was 2.2 eV too low. Three more were stopped unfinished.", "properties": {"electron barrier": {"bar": "missed, with an error in a change of substrate of 0.63 eV, against a bar of 0.40 and 1.31 for predicting no change", "least_change_taken_as_resolved": "0.65 eV"}, "hole barrier": {"bar": "missed, with an error in a change of substrate of 0.80 eV, against a bar of 0.40 and 1.71 for predicting no change", "least_change_taken_as_resolved": "0.8 eV"}}, "failed": {"a barrier's change between two metals on one substrate": "an error of 0.44 eV, against a bar of 0.40 and 0.38 for predicting no change", "work of separation": "an error in a change of 1.04 J/m², against a bar of 0.45 and 0.54 for predicting no change"}}, "known_limit": "Against measurements of liquid metals on crystals with a gap, this method's works of separation did worse than predicting no change. They are those of ideal, clean faces, and can be many times the measured ones, above all on diamond, SiC and nitrides.", "warnings": ["Nothing tests how far the two crystals would react in time, or whether this interface could be grown. Other faces, endings or oxygen contents can give very different values."], "caution": "Some of these results are doubtful; see the notes after them.", "substrate": {"formula": "CoAsS", "space_group": "Pca2_1", "lattice_lengths_A": [5.544, 5.55, 5.539], "face": "(120)", "cells_in_the_ending": 1, "outer_planes_before_relaxing": "CoS, As₂S at 0.6 Å, Co₂ at 1.5 Å, As₂S₂ at 2.5 Å (the cut goes through a plane of CoAs₂S₂, and leaves it partly filled, with CoS)", "on_the_relaxed_bare_face": "each element's outermost atom lies at a depth of 0.0 Å for S, 0.4 Å for Co and 0.5 Å for As", "hse06_gap_eV": 1.78, "r2scan_rvv10_gap_without_spin_orbit_coupling_eV": 1.12, "spin_orbit_coupling_included": true, "bare_ionisation_energy_eV": 5.74, "bare_electron_affinity_eV": 3.96}, "film": {"formula": "Cu3Sn", "space_group": "Pmmn", "lattice_lengths_A": [4.282, 5.459, 4.757], "face": "(001)", "cells_in_the_ending": 1, "outer_planes_before_relaxing": "CuSn, Cu₂ at 0.9 Å, Cu₂ at 2.4 Å", "on_the_relaxed_bare_face": "each element's outermost atom lies at a depth of 0.0 Å for Sn and 0.5 Å for Cu", "note": "The lattice lengths are the unstrained crystal's, and the bare levels the strained film's.", "bare_work_function_eV": 4.65}, "fit": "3 cells of Cu₃Sn(001) on 1 of CoAsS(120), with [010] along [001], in 68.7 Å² and 180 atoms; the film is strained by +1.5% and −3.5% in the plane and +1.4% along its normal", "values": {"electron_barrier_eV": 0.82, "hole_barrier_eV": 0.96, "work_of_separation_J_per_m2": 1.37, "shortest_distance_across_A": 2.25, "interface_dipole_eV": -0.13}, "standard_errors": {}, "definitions": {"electron_barrier_eV": "The substrate's conduction edge less the Fermi level.", "hole_barrier_eV": "The Fermi level less the substrate's valence edge.", "work_of_separation_J_per_m2": "The energy to part the interface into two relaxed slabs, with the film still strained.", "shortest_distance_across_A": "The shortest distance between an atom of the substrate and one of the film.", "interface_dipole_eV": "How far joining raises the film's levels against the substrate's, from where a common vacuum level puts them."}, "search": ["the learned potential PET-MAD, with D3's dispersion, relaxed 32 placings, and has a work of separation of 1.47 J/m² for this one", "CoAsS ends, before relaxing and in one cell of its face, in CoS, As₂S at 0.6 Å, Co₂ at 1.5 Å, As₂S₂ at 2.5 Å (the cut goes through a plane of CoAs₂S₂, and leaves it partly filled, with CoS)", "Cu₃Sn ends, before relaxing and in one cell of its face, in CuSn, Cu₂ at 0.9 Å, Cu₂ at 2.4 Å"], "other_endings": [], "bonding": "shortest distance across 2.25 Å (Cu–S, the film's atom first); contacts within 1.17 times their covalent radii and 0.7 Å of both atoms' shortest: Cu–S 2.9 per nm² at 2.25–2.43 Å, Cu–As 8.7 per nm² at 2.36–2.89 Å, Sn–S 1.5 per nm² at 2.53 Å, Sn–Co 4.4 per nm² at 2.57–2.79 Å, Cu–Co 2.9 per nm² at 2.59–2.72 Å", "structure": {"cell_A": [[5.539, 0.0, 0.0], [0.0, 12.399, 0.0], [0.0, 0.0, 50.4]], "symbols": "S Co As As S Co Co S As S As Co Co As S As S Co Co S As S As Co Co As S As S Co Co S As S As Co Co As S As S Co Co S As S As Co Co As S As S Co Co S As S As Co Co As S As S Co Co S As S As Co Co As S As S Co Co S As S As Co Co As S As S Co Co S As S As Co Co As S As S Co Co S As As Co S Sn Cu Cu Cu Cu Cu Cu Sn Sn Cu Cu Cu Cu Cu Cu Sn Sn Cu Cu Cu Cu Cu Cu Sn Sn Cu Cu Cu Cu Cu Cu Sn Sn Cu Cu Cu Cu Cu Cu Sn Sn Cu Cu Cu Cu Cu Cu Sn Sn Cu Cu Cu Cu Cu Cu Sn Sn Cu Cu Cu Cu Cu Cu Sn Sn Cu Cu Cu Cu Cu Cu Sn", "substrate_atoms": 108, "positions_from_the_learned_potential_A": [[3.46, 7.25, 6.8], [5.45, 7.91, 7.24], [1.94, 8.9, 7.55], [1.96, 11.44, 7.32], [0.72, 5.93, 7.46], [2.7, 5.72, 8.33], [0.09, 11.59, 8.58], [3.46, 11.46, 9.13], [4.84, 5.23, 9.15], [3.49, 2.22, 9.25], [4.84, 8.38, 9.34], [5.49, 3.01, 9.63], [2.76, 9.31, 9.7], [2.09, 3.95, 9.77], [0.68, 10.12, 9.96], [2.09, 7.1, 9.99], [0.71, 0.9, 9.83], [2.78, 0.62, 10.71], [5.53, 6.78, 10.91], [3.45, 6.49, 11.72], [4.9, 0.32, 11.65], [3.45, 9.65, 11.78], [4.87, 3.44, 11.76], [0.01, 10.47, 12.04], [2.77, 4.38, 12.08], [2.13, 11.44, 12.34], [0.68, 5.2, 12.35], [2.12, 2.15, 12.37], [0.67, 8.32, 12.42], [2.77, 8.05, 13.23], [0.0, 1.84, 13.35], [3.44, 1.56, 14.18], [4.89, 7.75, 14.18], [3.44, 4.69, 14.23], [4.89, 10.88, 14.23], [0.0, 5.52, 14.5], [2.77, 11.82, 14.57], [2.12, 6.46, 14.83], [0.67, 0.25, 14.83], [2.12, 9.59, 14.88], [0.67, 3.38, 14.89], [2.77, 3.09, 15.71], [0.0, 9.29, 15.83], [3.44, 9.0, 16.66], [4.89, 2.79, 16.66], [3.44, 12.13, 16.71], [4.89, 5.92, 16.72], [0.0, 0.56, 16.98], [2.77, 6.86, 17.05], [2.12, 1.5, 17.31], [0.67, 7.69, 17.31], [2.12, 4.63, 17.36], [0.67, 10.82, 17.37], [2.77, 10.53, 18.19], [0.0, 4.33, 18.31], [3.44, 4.04, 19.14], [4.89, 10.23, 19.15], [3.44, 7.17, 19.19], [4.89, 0.96, 19.2], [0.0, 8.0, 19.46], [2.77, 1.9, 19.53], [2.12, 8.94, 19.79], [0.67, 2.73, 19.8], [2.12, 12.07, 19.84], [0.67, 5.86, 19.85], [2.77, 5.58, 20.68], [0.0, 11.77, 20.8], [3.44, 11.49, 21.62], [4.89, 5.28, 21.63], [3.44, 2.21, 21.67], [4.89, 8.4, 21.68], [0.0, 3.04, 21.94], [2.77, 9.34, 22.01], [2.12, 3.99, 22.27], [0.67, 10.18, 22.28], [2.12, 7.11, 22.32], [0.67, 0.9, 22.33], [2.77, 0.62, 23.16], [0.0, 6.81, 23.28], [3.43, 6.52, 24.1], [4.89, 0.33, 24.13], [3.44, 9.66, 24.14], [4.9, 3.43, 24.19], [5.52, 10.49, 24.41], [2.78, 4.38, 24.5], [2.09, 11.44, 24.71], [0.67, 5.2, 24.77], [2.13, 2.16, 24.85], [0.67, 8.35, 24.76], [2.74, 8.06, 25.58], [0.02, 1.86, 25.81], [3.46, 1.56, 26.65], [4.87, 7.72, 26.48], [3.44, 4.65, 26.68], [4.83, 10.98, 26.65], [5.54, 5.48, 26.9], [2.7, 11.88, 26.86], [2.11, 6.45, 27.2], [0.69, 0.27, 27.24], [2.03, 9.71, 27.18], [0.73, 3.35, 27.45], [2.82, 3.08, 28.13], [5.48, 9.27, 28.05], [3.5, 9.03, 28.77], [4.81, 2.74, 29.31], [4.8, 6.03, 29.07], [2.74, 7.05, 29.34], [0.69, 7.79, 29.45], [5.37, 6.9, 43.6], [2.61, 6.9, 43.17], [3.95, 4.83, 42.64], [1.26, 4.83, 42.64], [4.05, 6.9, 41.12], [1.16, 6.9, 41.13], [5.37, 4.83, 40.5], [2.61, 4.83, 40.23], [5.37, 6.9, 38.73], [2.61, 6.9, 38.51], [3.96, 4.83, 37.83], [1.25, 4.83, 37.83], [4.02, 6.9, 36.33], [1.19, 6.9, 36.33], [5.36, 4.81, 35.69], [2.59, 4.82, 35.45], [5.39, 6.76, 33.9], [2.6, 6.89, 33.79], [3.87, 4.78, 33.03], [1.31, 4.76, 32.9], [3.93, 6.81, 31.61], [1.27, 6.84, 31.6], [5.22, 4.63, 30.91], [2.36, 4.68, 30.26], [5.37, 11.03, 43.6], [2.61, 11.03, 43.17], [3.95, 8.96, 42.64], [1.26, 8.96, 42.64], [4.05, 11.03, 41.12], [1.16, 11.03, 41.13], [5.37, 8.96, 40.5], [2.61, 8.96, 40.23], [5.37, 11.03, 38.73], [2.61, 11.03, 38.51], [3.96, 8.97, 37.83], [1.25, 8.96, 37.83], [4.02, 11.03, 36.33], [1.19, 11.03, 36.33], [5.38, 8.96, 35.64], [2.62, 8.97, 35.52], [5.43, 11.16, 33.96], [2.64, 11.05, 33.7], [4.13, 8.97, 33.31], [1.2, 8.96, 33.32], [4.18, 11.19, 31.57], [1.16, 11.16, 31.5], [5.45, 9.04, 31.18], [2.71, 9.13, 31.18], [5.37, 2.77, 43.6], [2.61, 2.76, 43.17], [3.95, 0.7, 42.64], [1.26, 0.7, 42.64], [4.05, 2.76, 41.12], [1.16, 2.76, 41.13], [5.37, 0.7, 40.5], [2.61, 0.7, 40.23], [5.37, 2.77, 38.73], [2.61, 2.76, 38.51], [3.96, 0.7, 37.83], [1.25, 0.7, 37.83], [4.02, 2.77, 36.33], [1.19, 2.77, 36.33], [5.37, 0.72, 35.71], [2.6, 0.7, 35.45], [5.36, 2.75, 33.88], [2.55, 2.75, 33.79], [3.89, 0.74, 32.98], [1.33, 0.74, 32.9], [3.72, 2.75, 31.6], [1.16, 2.68, 31.43], [5.33, 0.77, 30.68], [2.58, 0.58, 30.16]], "relaxed_positions_A": [[3.46, 7.25, 6.8], [5.45, 7.91, 7.24], [1.94, 8.9, 7.55], [1.96, 11.44, 7.32], [0.72, 5.93, 7.46], [2.7, 5.72, 8.33], [0.09, 11.59, 8.58], [3.46, 11.46, 9.13], [4.84, 5.23, 9.15], [3.49, 2.22, 9.25], [4.84, 8.38, 9.34], [5.49, 3.01, 9.63], [2.76, 9.31, 9.7], [2.09, 3.95, 9.77], [0.68, 10.12, 9.96], [2.09, 7.1, 9.99], [0.71, 0.9, 9.83], [2.78, 0.62, 10.71], [5.53, 6.78, 10.91], [3.45, 6.49, 11.72], [4.9, 0.32, 11.65], [3.45, 9.65, 11.78], [4.87, 3.44, 11.76], [0.01, 10.47, 12.04], [2.77, 4.38, 12.08], [2.13, 11.44, 12.34], [0.68, 5.2, 12.35], [2.12, 2.15, 12.37], [0.67, 8.32, 12.42], [2.77, 8.05, 13.23], [0.0, 1.84, 13.35], [3.44, 1.56, 14.18], [4.89, 7.75, 14.18], [3.44, 4.69, 14.23], [4.89, 10.88, 14.23], [0.0, 5.52, 14.5], [2.77, 11.82, 14.57], [2.12, 6.46, 14.83], [0.67, 0.25, 14.83], [2.12, 9.59, 14.88], [0.67, 3.38, 14.89], [2.77, 3.09, 15.71], [0.0, 9.29, 15.83], [3.44, 9.0, 16.66], [4.89, 2.79, 16.66], [3.44, 12.13, 16.71], [4.89, 5.92, 16.72], [0.0, 0.56, 16.98], [2.77, 6.86, 17.05], [2.12, 1.5, 17.31], [0.67, 7.69, 17.31], [2.12, 4.63, 17.36], [0.67, 10.82, 17.37], [2.77, 10.53, 18.19], [0.0, 4.33, 18.31], [3.44, 4.04, 19.14], [4.89, 10.23, 19.15], [3.44, 7.17, 19.19], [4.89, 0.96, 19.2], [0.0, 8.0, 19.46], [2.77, 1.9, 19.53], [2.12, 8.94, 19.79], [0.67, 2.73, 19.8], [2.12, 12.07, 19.84], [0.67, 5.86, 19.85], [2.77, 5.58, 20.68], [0.0, 11.77, 20.8], [3.44, 11.49, 21.62], [4.89, 5.28, 21.63], [3.44, 2.21, 21.67], [4.89, 8.4, 21.68], [0.0, 3.04, 21.94], [2.77, 9.34, 22.01], [2.12, 3.99, 22.27], [0.67, 10.18, 22.28], [2.12, 7.11, 22.32], [0.67, 0.9, 22.33], [2.77, 0.62, 23.16], [0.0, 6.81, 23.28], [3.43, 6.51, 24.09], [4.89, 0.33, 24.12], [3.43, 9.66, 24.15], [4.89, 3.43, 24.18], [5.52, 10.5, 24.42], [2.78, 4.37, 24.5], [2.09, 11.44, 24.72], [0.67, 5.2, 24.77], [2.12, 2.16, 24.84], [0.66, 8.34, 24.77], [2.75, 8.06, 25.6], [0.01, 1.86, 25.8], [3.46, 1.56, 26.62], [4.86, 7.71, 26.5], [3.44, 4.64, 26.66], [4.84, 10.98, 26.65], [5.53, 5.48, 26.9], [2.7, 11.88, 26.87], [2.11, 6.43, 27.2], [0.69, 0.28, 27.23], [2.03, 9.69, 27.19], [0.73, 3.36, 27.43], [2.83, 3.05, 28.13], [5.49, 9.27, 28.07], [3.49, 9.0, 28.78], [4.81, 2.77, 29.35], [4.81, 6.01, 29.07], [2.75, 7.03, 29.35], [0.68, 7.77, 29.47], [5.4, 6.9, 43.72], [2.64, 6.9, 43.28], [3.99, 4.83, 42.76], [1.29, 4.83, 42.76], [4.08, 6.9, 41.24], [1.19, 6.9, 41.24], [5.4, 4.83, 40.62], [2.64, 4.83, 40.35], [5.41, 6.9, 38.85], [2.64, 6.9, 38.63], [3.99, 4.83, 37.94], [1.28, 4.83, 37.94], [4.05, 6.9, 36.45], [1.22, 6.9, 36.45], [5.4, 4.82, 35.8], [2.63, 4.82, 35.5], [5.4, 6.76, 33.95], [2.63, 6.9, 33.81], [3.85, 4.78, 33.01], [1.31, 4.75, 32.93], [3.97, 6.81, 31.62], [1.29, 6.83, 31.63], [5.27, 4.63, 30.93], [2.36, 4.67, 30.28], [5.4, 11.04, 43.72], [2.64, 11.03, 43.28], [3.99, 8.97, 42.76], [1.29, 8.97, 42.76], [4.08, 11.03, 41.24], [1.19, 11.03, 41.24], [5.4, 8.97, 40.62], [2.64, 8.97, 40.35], [5.41, 11.03, 38.85], [2.64, 11.03, 38.63], [3.99, 8.97, 37.94], [1.28, 8.97, 37.94], [4.05, 11.03, 36.45], [1.22, 11.03, 36.45], [5.41, 8.96, 35.73], [2.65, 8.98, 35.57], [5.45, 11.19, 34.04], [2.66, 11.06, 33.74], [4.17, 9.0, 33.32], [1.22, 8.98, 33.33], [4.21, 11.19, 31.61], [1.21, 11.16, 31.54], [5.5, 9.06, 31.17], [2.76, 9.12, 31.19], [5.4, 2.77, 43.72], [2.64, 2.76, 43.28], [3.99, 0.7, 42.76], [1.29, 0.7, 42.76], [4.08, 2.77, 41.24], [1.19, 2.77, 41.24], [5.4, 0.7, 40.62], [2.64, 0.7, 40.35], [5.41, 2.77, 38.85], [2.64, 2.77, 38.63], [3.99, 0.7, 37.94], [1.28, 0.7, 37.94], [4.05, 2.77, 36.45], [1.22, 2.77, 36.45], [5.4, 0.72, 35.87], [2.63, 0.7, 35.51], [5.36, 2.75, 33.96], [2.56, 2.74, 33.81], [3.9, 0.74, 32.98], [1.34, 0.73, 32.92], [3.77, 2.74, 31.62], [1.22, 2.66, 31.47], [5.35, 0.78, 30.73], [2.61, 0.59, 30.14]], "largest_force_eV_per_A": 0.021}, "notes_on_the_results": {"warnings": ["Alone, the slab of CoAsS has states deep in its gap, as a face that isn't fully reconstructed does. Its bare levels, the dipole and the work may therefore be far from a real surface's, and so may the line-up where the crystals hardly bond."]}, "run_times": ["structure search with the learned potential PET-MAD and D3 (180 atoms): 449 s on 16 vCPUs (AMD EPYC).", "r²SCAN+rVV10 potentials and edges of a bulk crystal in our DFT code (12 atoms): 11 s on 16 vCPUs (Intel Xeon).", "HSE06 band edges of a bulk crystal in our DFT code (12 atoms): 16 s on 16 vCPUs (AMD EPYC).", "r²SCAN+rVV10 relaxation of a slab in our DFT code, 3 runs (72 to 180 atoms): 92 to 1,264 s each on 16 vCPUs (AMD EPYC, Intel Xeon).", "r²SCAN+rVV10 single point of a slab in our DFT code (180 atoms): 501 s on 60 vCPUs (AMD EPYC).", "r²SCAN+rVV10 single point of a slab in our DFT code, 2 runs (72 to 108 atoms): 169 to 233 s each on 16 vCPUs (Intel Xeon)."]}